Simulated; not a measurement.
{"formula": "Na2Os4O7(SeO3)4", "space_group": "P-1", "property": "altermagnetism and spin splitting", "method": {"name": "r²SCAN", "program": "dft", "known_error": "Its classing of a given order agreed with a second analysis for all 137 antiferromagnets in our tests, so it is as sure as the calculated order and structure."}, "notes": ["The values leave out spin–orbit coupling.", "The remaining notes are on the crystal's structure and ground state.", "The magnetic orders were compared without spin–orbit coupling, which is strong on Os, and can change which is lowest.", "r²SCAN can choose the wrong magnetic order, or give one to a crystal that really has none."], "caution": "The crystal's structure or ground state is in some doubt; see the notes after the results.", "values": {"is_altermagnet": false, "largest_spin_moment_within_a_sphere_μB": 0.81}, "structure": {"cell": {"a": 3.76, "b": 9.94, "c": 10.733, "alpha": 105.97, "beta": 89.96, "gamma": 98}, "sites": [["Na", "2i", 0.2893, 0.4477, 0.3616], ["Os", "2i", 0.0173, 0.052, 0.1824], ["Os", "2i", 0.12, 0.318, 0.7985], ["Se", "2i", 0.1652, 0.6788, 0.9161], ["Se", "2i", 0.2168, 0.788, 0.5114], ["O", "1a", 0, 0, 0], ["O", "2i", 0.0468, 0.1305, 0.7996], ["O", "2i", 0.0794, 0.1332, 0.3749], ["O", "2i", 0.1067, 0.2573, 0.1776], ["O", "2i", 0.1359, 0.2819, 0.6083], ["O", "2i", 0.1679, 0.3824, 0.9942], ["O", "2i", 0.198, 0.5266, 0.7959], ["O", "2i", 0.2554, 0.6407, 0.5503], ["O", "2i", 0.3757, 0.6752, 0.2015], ["O", "2i", 0.4769, 0.9392, 0.8126]], "relaxed_in": "r²SCAN", "starting_structure": "a guess, made by putting other elements into another crystal's structure, and relaxing or resizing it with learned potentials"}, "ground_state": {"method": "r²SCAN", "program": "dft", "energy_above_hull_meV_per_atom": 0, "magnetic_order": "antiferromagnetic"}, "notes_on_the_results": {"notes": ["In the calculated order, spins are opposed in all of the Os1–Os2 pairs at 3.70 Å and in all of the Os1–Os1 pairs at 3.76 Å. An element's sites are numbered as they come in the structure. The real crystal's pattern can be another.", "It isn't an altermagnet, since a translation takes one spin's atoms to the other's, which makes the two spins' bands the same at every k-point. None of the orders that were searched is one.", "The remaining notes are on the crystal's structure and ground state.", "Without a U, the gap in r²SCAN of a compound with moments on an open d shell can be several times too narrow."]}}